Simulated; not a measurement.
{"subject": "Segregation of Ti to the Σ9 (114)[1-10] symmetric tilt boundary of W (bcc)", "series": ["Guests at the Σ9 (114)[1-10] symmetric tilt boundary of W (bcc), in which the guest changes", "Ti at the grain boundaries of W (bcc), in which the boundary changes", "Ti at the Σ9 (114)[1-10] symmetric tilt boundary of bcc metals, in which the host changes"], "method": "Plane-wave PAW r²SCAN, at a cutoff of 360 eV, with no spin–orbit coupling, zero-point energy or entropy. The periodic cell has 136 sites and one guest for every 0.85 nm² of the boundary, 9.0 Å from its images. Its size is fixed, and its second boundary, whose atoms are held, is 13.0 Å away. The learned potential PET-MAD proposed forms at the boundary from 25 starts. r²SCAN relaxed 7 of those forms, mostly the likeliest to be lowest. The perfect crystal, in a cell of 128 sites, was searched likewise. The starts had the guest both on sites and in holes, and an atom that it replaces goes to the perfect crystal. A guest beside a vacancy wasn't tried, and a large one may lie lower there. Relaxations ran to 0.015 eV/Å, looser than the program's default, on 4 k-points with a Gaussian smearing of 0.25 eV. Each energy is a single point on 24 k-points, at a smearing of 0.15 eV, with a search for lower electronic states, extrapolated to no smearing. In those the program solves a few k-points and interpolates to the rest, which isn't its default, and the search's trials take a coarser mesh. The other cells' meshes are about as dense. The other methods are such single points on r²SCAN's lowest structures, scaled to their own volume of W: PBEsol (330 eV, lengths × 0.9952) and RPBE (330 eV, lengths × 1.0091). Neighbours are an element's atoms up to 1.25 times as far as its nearest. A segregation energy is a form's energy less that of the guest's lowest form in the perfect crystal, so a negative one means that the boundary binds it. Whether the guest would dissolve or precipitate isn't tested.", "known_errors": "In our tests on 14 cases in metals, twice the area moved the lowest segregation energy by 0.04 eV on average (6% of the mean size, and at most 0.20 eV), and the change in the work of separation by 0.05 eV on average (5% of the mean size, and at most 0.39 eV). Harder searches on other potentials found a form over 0.05 eV lower, in the bulk or at the boundary, in none of 40 random cases, and on the faces in 1 of 40.", "lab_check": "This sort missed its lab check, of segregation energies in metals. Differences between guests' enthalpies in one metal were off by 0.43 eV, or 139% of their measured size. The median of three of our higher-energy boundaries stood for a polycrystal. Ours is the lowest site's energy at 0 K, while a measurement is made hot, and averages over many sites.", "clean_boundary": {"method": "r²SCAN", "crystal": "bcc", "sigma": 9, "disorientation_deg": 38.94, "energy_J_m2": 2.654, "excess_volume_A": 0.35, "work_of_separation_J_m2": 5.47, "roomiest_hole_radius_A": 2.22, "roomiest_hole_radius_in_the_bulk_A": 1.77, "repeat_in_coincidence_cells": 1, "found_by": "A search of 4,197 trials on interatomic potentials, ranked by the learned PET-MAD, varied the grains' slide, the boundary's number of atoms and its repeat, at the crystal's composition. r²SCAN relaxed the lowest candidates, and this is the lowest of those that ended soundly, or the simplest that ties with it."}, "in_the_perfect_crystal": [{"form": "in place of W", "r²SCAN": {"site_without_the_guest": {"neighbours": "14 W at a mean 2.92 Å", "Voronoi_volume_A3": 15.9}, "guest_to_neighbours_A": {"W": [2.75, 2.75, 2.75, 2.75, 2.75, 2.75, 2.75, 2.75, 3.16, 3.16, 3.16, 3.16, 3.16, 3.16]}, "guest_Voronoi_volume_A3": 16.0, "largest_move_of_the_host_A": 0.01, "guest_Bader_charge_e": 1.28, "guest_Hirshfeld_moment_muB": 0.0}, "PBEsol": {"guest_Hirshfeld_moment_muB": 0.0}, "RPBE": {"guest_Hirshfeld_moment_muB": 0.0}}], "at_the_boundary": [{"form": "in place of W, 0.3 Å from the plane (the roomiest site)", "such_places_per_nm2": 4.69, "r²SCAN": {"site_without_the_guest": {"neighbours": "12 W at a mean 3.07 Å", "Voronoi_volume_A3": 19.9}, "guest_to_neighbours_A": {"W": [2.72, 2.95, 3.06, 3.06, 3.07, 3.08, 3.08, 3.15, 3.16, 3.16, 3.2, 3.35, 3.35, 3.36, 3.37]}, "guest_Voronoi_volume_A3": 20.3, "largest_move_of_the_host_A": 0.06, "guest_Bader_charge_e": 1.39, "guest_Hirshfeld_moment_muB": 0.0, "segregation_energy_eV": -0.48}, "PBEsol": {"guest_Hirshfeld_moment_muB": 0.0}, "RPBE": {"guest_Hirshfeld_moment_muB": 0.0}}, {"form": "in place of W, 2.7 Å from the plane", "such_places_per_nm2": 4.69, "r²SCAN": {"site_without_the_guest": {"neighbours": "13 W at a mean 2.92 Å", "Voronoi_volume_A3": 16.6}, "guest_to_neighbours_A": {"W": [2.7, 2.7, 2.75, 2.79, 2.79, 2.8, 2.82, 2.95, 3.08, 3.08, 3.19, 3.2, 3.2, 3.37]}, "guest_Voronoi_volume_A3": 16.8, "largest_move_of_the_host_A": 0.03, "guest_Bader_charge_e": 1.31, "guest_Hirshfeld_moment_muB": 0.0, "segregation_energy_eV": 0.13}}, {"form": "in place of W, 2.9 Å from the plane", "such_places_per_nm2": 4.69, "r²SCAN": {"site_without_the_guest": {"neighbours": "14 W at a mean 2.92 Å", "Voronoi_volume_A3": 16.0}, "guest_to_neighbours_A": {"W": [2.71, 2.71, 2.75, 2.76, 2.77, 2.77, 2.79, 2.99, 3.01, 3.13, 3.13, 3.15, 3.17, 3.18]}, "guest_Voronoi_volume_A3": 16.2, "largest_move_of_the_host_A": 0.04, "guest_Bader_charge_e": 1.31, "guest_Hirshfeld_moment_muB": 0.0, "segregation_energy_eV": 0.13}}, {"form": "in place of W, 3.6 Å from the plane", "such_places_per_nm2": 4.69, "r²SCAN": {"site_without_the_guest": {"neighbours": "13 W at a mean 2.90 Å", "Voronoi_volume_A3": 15.9}, "guest_to_neighbours_A": {"W": [2.7, 2.74, 2.74, 2.75, 2.75, 2.76, 2.76, 2.77, 3.15, 3.15, 3.17, 3.17, 3.17, 3.36]}, "guest_Voronoi_volume_A3": 16.0, "largest_move_of_the_host_A": 0.06, "guest_Bader_charge_e": 1.24, "guest_Hirshfeld_moment_muB": 0.0, "segregation_energy_eV": 0.25}}, {"form": "in place of W, 2.1 Å from the plane", "such_places_per_nm2": 4.69, "r²SCAN": {"site_without_the_guest": {"neighbours": "13 W at a mean 2.92 Å", "Voronoi_volume_A3": 16.4}, "guest_to_neighbours_A": {"W": [2.62, 2.7, 2.73, 2.77, 2.77, 2.81, 2.97, 2.97, 3.12, 3.12, 3.18, 3.18, 3.19]}, "guest_Voronoi_volume_A3": 16.9, "largest_move_of_the_host_A": 0.11, "guest_Bader_charge_e": 1.24, "guest_Hirshfeld_moment_muB": 0.0, "segregation_energy_eV": 0.27}}, {"form": "in place of W, 2.0 Å from the plane", "such_places_per_nm2": 4.69, "r²SCAN": {"site_without_the_guest": {"neighbours": "11 W at a mean 2.90 Å", "Voronoi_volume_A3": 17.3}, "guest_to_neighbours_A": {"W": [2.59, 2.71, 2.71, 2.78, 2.78, 2.82, 3.1, 3.1, 3.2, 3.2, 3.2]}, "guest_Voronoi_volume_A3": 17.7, "largest_move_of_the_host_A": 0.08, "guest_Bader_charge_e": 1.24, "guest_Hirshfeld_moment_muB": 0.0, "segregation_energy_eV": 0.29}}, {"form": "in place of W, on the plane (the tightest site)", "such_places_per_nm2": 4.69, "r²SCAN": {"site_without_the_guest": {"neighbours": "11 W at a mean 2.80 Å", "Voronoi_volume_A3": 15.6}, "guest_to_neighbours_A": {"W": [2.58, 2.61, 2.7, 2.7, 2.7, 2.7, 2.77, 2.98, 3.0, 3.02, 3.02]}, "guest_Voronoi_volume_A3": 15.6, "largest_move_of_the_host_A": 0.05, "guest_Bader_charge_e": 1.12, "guest_Hirshfeld_moment_muB": 0.0, "segregation_energy_eV": 0.45}}], "lowest_form": {"segregation_energy_eV": {"r²SCAN": -0.48, "PBEsol": -0.37, "RPBE": -0.44}, "agreement": "The methods agree on the sign. In r²SCAN, PBEsol and RPBE the boundary binds the guest. They span 0.11 eV, or 23% of the largest."}, "cohesion": {"method": "The cell is parted at the weakest cut that was found for the clean boundary (others may be as weak) by 13 Å of vacuum, with a dipole correction, and relaxed. The change in the work of separation is the guest's energy on the faces less that in its lowest form at the boundary (Rice and Wang's measure), so a positive one strengthens it and a negative one embrittles it. This is ideal brittle parting, with no plasticity, and it matters only as far as the guest gathers there. r²SCAN relaxed 3 of the potential's forms on the faces.", "lab_check": "This sort passed its lab check, of the sign of a guest's effect on cohesion in metals. Most of those measurements are loose, and the size of the change is unchecked.", "with_the_guest_in_its_lowest_form_on_or_just_under_either_face": {"form": "in place of W, in the outermost plane of a face", "r²SCAN": {"site_without_the_guest": {"neighbours": "5 W at a mean 2.68 Å"}, "guest_to_neighbours_A": {"W": [2.65, 2.71, 2.72, 2.74, 3.09, 3.21, 3.22]}, "largest_move_of_the_host_A": 0.06, "guest_Bader_charge_e": 0.97, "guest_Hirshfeld_moment_muB": 0.57, "change_in_work_function_eV": -0.21, "segregation_energy_eV": -0.64}, "PBEsol": {"guest_Hirshfeld_moment_muB": 0.0}, "RPBE": {"guest_Hirshfeld_moment_muB": 0.0}, "change_in_work_of_separation_eV_per_guest": {"r²SCAN": -0.16, "PBEsol": -0.2, "RPBE": -0.09}, "at_this_coverage": {"r²SCAN": {"J_m2": -0.03, "percent_of_the_clean_work": -0.5}}, "agreement": "The methods agree on the sign. In r²SCAN, PBEsol and RPBE it lowers the work of separation of the boundary. They span 0.11 eV, or 55% of the largest."}, "with_the_guest_left_where_that_cut_finds_it": {"form": "in place of W, 0.5 Å beneath the outermost plane of a face, though open to the vacuum", "r²SCAN": {"site_without_the_guest": {"neighbours": "10 W at a mean 2.91 Å"}, "guest_to_neighbours_A": {"W": [2.73, 2.77, 2.77, 2.8, 2.87, 3.13, 3.13, 3.21, 3.22, 3.22]}, "largest_move_of_the_host_A": 0.3, "guest_Bader_charge_e": 1.19, "guest_Hirshfeld_moment_muB": 0.0, "change_in_work_function_eV": -0.08, "segregation_energy_eV": -0.53}, "PBEsol": {"guest_Hirshfeld_moment_muB": 0.0}, "RPBE": {"guest_Hirshfeld_moment_muB": 0.0}, "change_in_work_of_separation_eV_per_guest": {"r²SCAN": -0.05, "PBEsol": -0.1, "RPBE": -0.02}, "at_this_coverage": {"r²SCAN": {"J_m2": -0.01, "percent_of_the_clean_work": -0.2}}, "agreement": "In PBEsol it lowers the work of this parting, which isn't the easiest. In r²SCAN and RPBE the value is within 0.05 eV of zero. They span 0.08 eV, or 80% of the largest."}}, "structure": {"about": "The lowest form at the boundary, relaxed in r²SCAN, in Å, from the guest outwards. The boundary is normal to z.", "cell": [[8.963, 0.0, 0.0], [0.0, 9.507, 0.0], [0.0, 0.0, 26.092]], "atoms": "Ti 0.00 0.00 0.00; W 0.00 -2.72 -0.07; W 0.00 2.64 1.33; W 2.26 0.48 2.01; W -2.26 0.48 2.01; W 0.00 2.72 -1.42; W 2.24 2.11 -0.06; W -2.24 2.11 -0.06; W 0.00 -1.58 2.73; W 2.25 0.54 -2.14; W -2.26 0.54 -2.14; W 0.00 -1.52 -2.82; W 2.23 -2.12 1.32; W -2.23 -2.12 1.32; W 2.24 -2.06 -1.44; W -2.24 -2.06 -1.44; W 0.00 1.03 3.48; W 0.00 1.11 -3.57; W 4.48 0.00 0.21; W 0.00 -4.29 2.01; W 0.00 -4.23 -2.16; W 2.24 3.17 2.75; W -2.24 3.17 2.75; W 2.24 3.24 -2.82; W -2.25 3.24 -2.82; W 2.24 -1.06 4.25; W -2.24 -1.06 4.25; W 2.24 -0.98 -4.35; W -2.24 -0.98 -4.35; W 4.48 -2.67 -0.08; W 2.26 -4.74 0.24; W -2.26 -4.74 0.23; W 4.48 2.64 1.32; W 4.48 2.71 -1.43; W 4.48 -1.59 2.73; W 4.48 -1.52 -2.82; W 2.24 -3.72 3.48; W -2.24 -3.72 3.48; W 2.24 -3.65 -3.59; W -2.25 -3.65 -3.59; W 0.00 3.69 4.25; W 2.24 1.57 4.98; W -2.24 1.57 4.98; W 0.00 -0.54 5.72; W 0.00 3.77 -4.36; W 4.48 1.03 3.48; W 2.24 1.65 -5.09; W -2.24 1.65 -5.09; W 4.48 1.11 -3.58; W 0.00 -0.47 -5.82; W 0.00 -3.18 4.97; W 0.00 -3.10 -5.09; W 4.48 -4.28 2.00; W 4.48 -4.22 -2.15; W 0.00 2.10 6.48; W 0.00 2.17 -6.57; W 4.48 3.69 4.25; W 4.48 -0.54 5.72; W 4.48 3.77 -4.35; W 2.24 -2.66 6.47; W -2.24 -2.66 6.47; W 4.48 -0.47 -5.83; W 2.24 -2.58 -6.57; W -2.24 -2.58 -6.57; W 4.48 -3.18 4.97; W 2.24 4.21 5.72; W -2.24 4.21 5.72; W 4.48 -3.10 -5.09; W 2.24 -0.01 7.22; W -2.24 -0.01 7.22; W 2.24 4.28 -5.83; W -2.24 4.28 -5.83; W 2.24 0.06 -7.33; W -2.24 0.06 -7.33; W 4.48 2.10 6.47; W 0.00 -2.14 7.96; W 4.48 2.17 -6.57; W 0.00 -2.05 -8.08; W 0.00 4.74 7.22; W 2.24 2.62 7.96; W -2.24 2.62 7.96; W 0.00 -4.69 -7.33; W 0.00 0.49 8.70; W 2.24 2.70 -8.08; W -2.24 2.70 -8.08; W 0.00 0.58 -8.80; W 4.48 -2.14 7.96; W 4.48 -2.05 -8.08; W 4.48 4.74 7.22; W 4.48 -4.69 -7.33; W 4.48 0.49 8.70; W 2.24 -1.60 9.46; W -2.24 -1.60 9.46; W 4.48 0.58 -8.80; W 2.24 -1.52 -9.57; W 2.24 -4.26 8.70; W -2.24 -4.26 8.70; W -2.24 -1.52 -9.57; W 0.00 3.16 9.47; W 2.24 -4.18 -8.80; W -2.24 -4.18 -8.80; W 0.00 3.24 -9.56; W 2.24 1.02 10.23; W -2.24 1.02 10.23; W 2.24 1.11 -10.31; W -2.24 1.11 -10.31; W 0.00 -3.73 10.23; W 0.00 -3.65 -10.31; W 4.48 3.16 9.46; W 0.00 -1.02 10.90; W 4.48 3.24 -9.57; W 0.00 -0.96 -11.05; W 0.00 1.56 11.62; W 2.24 3.73 10.90; W -2.24 3.73 10.90; W 4.48 -3.73 10.23; W 4.48 -3.65 -10.31; W 4.48 -1.02 10.90; W 0.00 1.64 -11.72; W 2.24 3.80 -11.05; W -2.24 3.80 -11.05; W 4.48 -0.96 -11.05; W 2.24 -3.20 11.62; W -2.24 -3.20 11.62; W 2.24 -3.11 -11.72; W -2.24 -3.11 -11.72; W 4.48 1.56 11.62; W 4.48 1.64 -11.72; W 2.24 -0.49 -12.82; W -2.24 -0.49 -12.82; W 0.00 -2.58 12.98; W 2.24 2.17 12.98; W -2.24 2.17 12.98; W 0.00 4.26 -12.82; W 4.48 -2.58 12.98; W 4.48 4.26 -12.82"}, "run_times": ["relaxations with the learned potential PET-MAD, which propose the guest's sites, 3 runs (128 to 136 atoms): 67 to 130 s each on 16 vCPUs (AMD EPYC, Intel Xeon).", "r²SCAN relaxation, 18 runs (128 to 137 atoms): 110 to 993 s each on 8 vCPUs (AMD EPYC, AMD EPYC 9755, Intel Xeon).", "r²SCAN single point, with a search for lower electronic states, in the DFT code, 3 runs (128 to 136 atoms): 365 to 1,077 s each on 16 vCPUs (Intel Xeon).", "PBEsol stresses of the perfect crystal, for its lattice, in the DFT code (1 atoms): 4 s on 16 vCPUs (AMD EPYC).", "PBEsol single point, with a search for lower electronic states, in the DFT code, 2 runs (128 atoms): 228 to 343 s each on 16 vCPUs (Intel Xeon).", "RPBE stresses of the perfect crystal, for its lattice, in the DFT code (1 atoms): 5 s on 16 vCPUs (AMD EPYC).", "RPBE single point, with a search for lower electronic states, in the DFT code, 2 runs (128 atoms): 114 to 209 s each on 16 vCPUs (AMD EPYC).", "r²SCAN single point, with a search for lower electronic states, in the DFT code, 11 runs (136 to 137 atoms): 37 to 129 s each on one H100.", "PBEsol single point, with a search for lower electronic states, in the DFT code, 5 runs (136 atoms): 20 to 44 s each on one H100.", "RPBE single point, with a search for lower electronic states, in the DFT code, 5 runs (136 atoms): 20 to 39 s each on one H100."]}